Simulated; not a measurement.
{"material": "Amm2 BaTiO₃(010) on I-42m Cu₂WS₄(001)", "family": "junctions of semiconductors and insulators", "design": {"substrate": "Cu2WS4", "film": "BaTiO3 Amm2", "fit": 1}, "method": "One abrupt interface between two stoichiometric slabs in vacuum, at 0 K, with the film strained to the substrate. Indices are on the axes of each space group's standard setting. Each crystal was relaxed beforehand in r²SCAN+rVV10 in VASP. The learned potential PET-MAD ranked its faces and endings, and with D3 chose the arrangement, and but for magnetic metals and some other magnets set the film's thinning and inner displacements and each slab's far face, which DFT holds as they are. r²SCAN+rVV10 in our DFT code (PAW, 480 eV, dipole correction) relaxed up to 6 Å on each side of the interface, and the same atoms of each slab alone, for up to three pairs of endings. The values are those of the pair with the highest work of separation less the cost of its two cuts, which is the potential's less what the bare slabs gain in DFT. Band edges are those of the unstrained bulk crystals in HSE06, plus any spin–orbit shift from r²SCAN in VASP, lined up by the atoms' potentials in each slab's middle, and followed to the interface along any field there.", "check_against_measurements": {"summary": "The valence offsets were compared with published measurements on 103 pairs, whatever face was measured, and the conduction offsets on 40, many of them derived from measured gaps. They were 0.91 and 0.93 eV off (root mean square). Half of the valence offsets were within 0.38 eV, but 19 missed by over 1 eV, and the worst by 3.9 eV. Sorted afterwards, those with a face that is said to be made neutral by a partly filled plane, or with a warning of a field, did no better than predicting no change, and those with a gap of over 6 eV were about 1.2 eV off. The work and the dipole are unchecked. About a fifth of the library was added after this comparison: most of its magnets, ordered alloys and semimetals, every crystal of over 24 atoms, and those with Pr, Nd or a noble gas.", "properties": {"valence offset": {"bar": "missed, with a mean error in a change of 0.92 eV, against a bar of 0.35 and 1.76 for predicting no change", "least_change_taken_as_resolved": "0.95 eV"}, "conduction offset": {"bar": "missed, with a mean error in a change of 0.70 eV, against a bar of 0.35 and 1.42 for predicting no change", "least_change_taken_as_resolved": "0.95 eV"}}}, "known_limit": "Our DFT code often warns that a k-mesh, which is shifted off Γ, lacks the crystal's symmetry. For 107 bulk crystals with that warning, the HSE06 gaps were within 0.1 eV of VASP's. Its effect on the slabs is untested.", "warnings": ["Nothing tests how far the two crystals would react in time, or whether this interface could be grown. Other faces, endings or oxygen contents can give very different values."], "caution": "Some of these results are doubtful; see the notes after them.", "substrate": {"formula": "Cu2WS4", "space_group": "I-42m", "lattice_lengths_A": [5.397, 5.397, 10.104], "face": "(001)", "cells_in_the_ending": 1, "outer_planes_before_relaxing": "S₂, Cu₂W at 1.3 Å, S₂ at 2.6 Å", "on_the_relaxed_bare_face": "each element's outermost atom lies at a depth of 0.0 Å for S, 1.3 Å for W and 1.3 Å for Cu", "hse06_gap_eV": 2.3, "r2scan_rvv10_gap_without_spin_orbit_coupling_eV": 1.61, "spin_orbit_coupling_included": true, "bare_ionisation_energy_eV": 6.33, "bare_electron_affinity_eV": 4.02}, "film": {"formula": "BaTiO3", "space_group": "Amm2", "lattice_lengths_A": [3.972, 5.668, 5.683], "face": "(010)", "cells_in_the_ending": 1, "outer_planes_before_relaxing": "O, BaTiO at 1.4 Å, O₂ at 2.8 Å (the cut goes through a plane of O₂, and leaves it partly filled, with O)", "on_the_relaxed_bare_face": "each element's outermost atom lies at a depth of 0.0 Å for O, 1.1 Å for Ba and 1.2 Å for Ti", "note": "The lattice lengths are the unstrained crystal's, and the bare levels the strained film's.", "hse06_gap_eV": 3.52, "r2scan_rvv10_gap_without_spin_orbit_coupling_eV": 2.44, "spin_orbit_coupling_included": true, "bare_ionisation_energy_eV": 7.13, "bare_electron_affinity_eV": 3.61}, "fit": "4 cells of BaTiO₃(010) on 3 of Cu₂WS₄(001), with [100] along [110], in 87.4 Å² and 224 atoms; the film is strained by +0.7% and −3.9% in the plane and +2.1% along its normal", "values": {"valence_offset_eV": -0.64, "conduction_offset_eV": 0.57, "work_of_separation_J_per_m2": 0.34, "shortest_distance_across_A": 3.05, "interface_dipole_eV": 0.16, "alignment": "straddling (type I), with the lower conduction edge in Cu₂WS₄ and the higher valence edge in Cu₂WS₄"}, "standard_errors": {}, "definitions": {"valence_offset_eV": "The film's valence edge less the substrate's.", "conduction_offset_eV": "The film's conduction edge less the substrate's.", "work_of_separation_J_per_m2": "The energy to part the interface into two relaxed slabs, with the film still strained.", "shortest_distance_across_A": "The shortest distance between an atom of the substrate and one of the film.", "interface_dipole_eV": "How far joining raises the film's levels against the substrate's, from where a common vacuum level puts them."}, "search": ["the learned potential PET-MAD, with D3's dispersion, relaxed 32 placings, and has a work of separation of 0.41 J/m² for this one", "Cu₂WS₄ ends, before relaxing and in one cell of its face, in S₂, Cu₂W at 1.3 Å, S₂ at 2.6 Å", "BaTiO₃ ends, before relaxing and in one cell of its face, in O, BaTiO at 1.4 Å, O₂ at 2.8 Å (the cut goes through a plane of O₂, and leaves it partly filled, with O)"], "other_endings": [], "bonding": "shortest distance across 3.05 Å (O–S, the film's atom first); contacts within 1.17 times their covalent radii and 0.7 Å of both atoms' shortest: Ba–S 3.4 per nm² at 3.37–3.65 Å", "structure": {"cell_A": [[5.397, 5.397, 0.0], [-10.795, 5.397, 0.0], [0.0, 0.0, 53.76]], "symbols": "S S Cu Cu W S S S S Cu Cu W S S S S Cu Cu W S S S S Cu Cu W S S S S Cu Cu W S S S S Cu Cu W S S S S Cu Cu W S S S S Cu Cu W S S S S Cu Cu W S S S S Cu Cu W S S S S Cu Cu W S S S S Cu Cu W S S O Ba Ti O O O Ba Ti O O O Ba Ti O O O Ba Ti O O O Ba Ti O O O Ba Ti O O O Ba Ti O O O Ba Ti O O O Ba Ti O O O Ba Ti O O O Ba Ti O O O Ba Ti O O O Ba Ti O O O Ba Ti O O O Ba Ti O O O Ba Ti O O O Ba Ti O O O Ba Ti O O O Ba Ti O O O Ba Ti O O O Ba Ti O O O Ba Ti O O O Ba Ti O O O Ba Ti O O O Ba Ti O O O Ba Ti O O O Ba Ti O O O Ba Ti O O", "substrate_atoms": 84, "positions_from_the_learned_potential_A": [[-6.81, 3.99, 6.99], [-3.99, 6.81, 6.99], [-5.4, 8.09, 8.29], [-2.7, 5.4, 8.29], [-2.7, 8.1, 8.28], [-3.99, 9.38, 9.57], [-1.42, 6.81, 9.57], [-4.11, 6.69, 12.11], [-6.69, 4.11, 12.11], [-2.7, 5.4, 13.4], [-5.4, 8.1, 13.4], [-5.4, 5.4, 13.4], [-1.29, 6.69, 14.68], [-4.11, 9.51, 14.68], [-6.81, 3.99, 17.16], [-3.99, 6.81, 17.16], [-5.4, 8.1, 18.45], [-2.7, 5.4, 18.45], [-2.7, 8.1, 18.45], [-3.99, 9.38, 19.74], [-1.41, 6.81, 19.74], [-4.08, 6.62, 22.35], [-6.62, 4.09, 22.35], [-2.67, 5.37, 23.68], [-5.4, 8.1, 23.51], [-5.38, 5.39, 23.67], [-1.2, 6.61, 24.98], [-4.12, 9.52, 24.79], [-6.81, 9.38, 6.99], [1.41, 1.41, 6.99], [0.0, 2.69, 8.29], [-8.1, 5.4, 8.29], [2.7, 2.7, 8.28], [1.41, 3.98, 9.57], [-6.81, 6.81, 9.57], [1.29, 1.29, 12.11], [4.11, 4.11, 12.11], [-8.1, 5.4, 13.4], [-0.0, 2.7, 13.4], [0.0, 0.0, 13.4], [-6.69, 6.69, 14.68], [1.29, 4.11, 14.68], [3.99, 3.99, 17.16], [1.41, 1.41, 17.16], [-0.0, 2.7, 18.45], [-8.1, 5.4, 18.45], [2.7, 2.7, 18.45], [1.41, 3.99, 19.74], [-6.81, 6.81, 19.74], [-9.48, 6.66, 22.17], [-6.65, 9.49, 22.17], [-8.08, 5.41, 23.52], [0.02, 2.69, 23.42], [0.0, 0.01, 23.46], [-6.76, 6.77, 24.8], [1.37, 4.04, 24.71], [-1.41, 3.99, 6.99], [1.41, 6.81, 6.99], [0.0, 8.09, 8.29], [2.7, 5.4, 8.29], [-2.7, 2.7, 8.28], [-3.99, 3.98, 9.57], [-1.42, 1.41, 9.57], [1.29, 6.69, 12.11], [-1.29, 4.11, 12.11], [2.7, 5.4, 13.4], [-5.4, 2.7, 13.4], [-0.0, 5.4, 13.4], [-1.29, 1.29, 14.68], [-4.11, 4.11, 14.68], [-1.41, 3.99, 17.16], [1.41, 6.81, 17.16], [-5.4, 2.7, 18.45], [2.7, 5.4, 18.45], [-2.7, 2.7, 18.45], [-3.99, 3.99, 19.74], [-1.41, 1.41, 19.74], [1.25, 6.72, 22.26], [-1.31, 4.16, 22.26], [2.72, 5.38, 23.43], [-5.36, 2.69, 23.67], [0.03, 5.38, 23.55], [-1.3, 1.31, 24.69], [-4.09, 4.1, 24.98], [-0.24, 2.93, 46.77], [0.1, 5.29, 45.68], [0.61, 2.07, 45.53], [2.29, 3.09, 45.65], [-0.18, 2.86, 44.11], [-8.9, 6.19, 44.13], [2.13, 3.25, 42.66], [-8.07, 5.36, 42.71], [0.19, 5.19, 42.7], [-8.93, 6.21, 41.29], [-0.16, 2.84, 41.21], [0.1, 5.3, 39.8], [0.71, 2.0, 39.8], [2.22, 3.17, 39.8], [-0.16, 2.84, 38.4], [-8.93, 6.21, 38.31], [2.12, 3.27, 36.91], [-8.06, 5.37, 36.91], [0.19, 5.2, 36.91], [-8.93, 6.21, 35.5], [-0.16, 2.84, 35.42], [0.1, 5.3, 34.01], [0.71, 2.0, 34.01], [2.22, 3.17, 34.01], [-0.17, 2.86, 32.65], [-8.95, 6.25, 32.51], [2.11, 3.28, 31.16], [-8.09, 5.38, 31.09], [0.18, 5.21, 31.14], [-8.92, 6.22, 29.68], [-0.19, 2.89, 29.74], [0.05, 5.34, 27.99], [0.59, 2.1, 28.31], [2.26, 3.13, 28.17], [-0.28, 2.96, 27.08], [-6.99, 4.28, 46.77], [-6.65, 6.64, 45.68], [-6.13, 3.42, 45.53], [-4.45, 4.44, 45.65], [-6.93, 4.21, 44.11], [0.54, 7.54, 44.13], [-4.61, 4.6, 42.66], [1.38, 6.71, 42.71], [-6.56, 6.54, 42.7], [0.52, 7.56, 41.29], [-6.9, 4.19, 41.21], [-6.65, 6.64, 39.8], [-6.04, 3.35, 39.8], [-4.53, 4.52, 39.8], [-6.9, 4.19, 38.4], [0.52, 7.56, 38.31], [-4.62, 4.62, 36.91], [1.38, 6.72, 36.91], [-6.56, 6.55, 36.91], [0.52, 7.56, 35.5], [-6.9, 4.19, 35.42], [-6.65, 6.64, 34.01], [-6.04, 3.35, 34.01], [-4.53, 4.52, 34.01], [-6.91, 4.21, 32.65], [0.5, 7.6, 32.5], [-4.63, 4.63, 31.16], [1.36, 6.73, 31.08], [-6.57, 6.57, 31.14], [0.53, 7.55, 29.67], [-6.95, 4.25, 29.74], [-6.67, 6.66, 28.1], [-6.16, 3.45, 28.32], [-4.5, 4.49, 28.26], [-7.0, 4.29, 27.06], [2.45, 5.63, 46.77], [-2.6, 2.59, 45.68], [3.31, 4.77, 45.53], [-0.41, 0.39, 45.65], [2.52, 5.56, 44.11], [-6.21, 8.89, 44.13], [-0.56, 0.56, 42.66], [-5.37, 8.06, 42.71], [-2.51, 2.49, 42.7], [-6.23, 8.91, 41.29], [2.54, 5.54, 41.21], [-2.6, 2.6, 39.8], [3.41, 4.7, 39.8], [-0.48, 0.47, 39.8], [2.54, 5.54, 38.4], [-6.23, 8.91, 38.31], [-0.58, 0.57, 36.91], [-5.36, 8.07, 36.91], [-2.51, 2.5, 36.91], [-6.23, 8.91, 35.5], [2.54, 5.54, 35.42], [-2.6, 2.6, 34.01], [3.41, 4.7, 34.01], [-0.48, 0.47, 34.01], [2.54, 5.56, 32.65], [-6.25, 8.94, 32.51], [-0.59, 0.58, 31.16], [-5.39, 8.08, 31.09], [-2.52, 2.52, 31.13], [-6.23, 8.92, 29.68], [2.5, 5.58, 29.74], [-2.65, 2.64, 28.06], [3.29, 4.8, 28.31], [-0.43, 0.43, 28.19], [2.43, 5.68, 27.08], [-4.29, 6.98, 46.77], [-3.95, 9.34, 45.68], [-3.43, 6.12, 45.53], [-1.76, 7.14, 45.65], [-4.23, 6.91, 44.11], [-2.16, 4.84, 44.13], [-1.91, 7.3, 42.66], [-1.32, 4.01, 42.71], [-3.86, 9.24, 42.7], [-2.18, 4.86, 41.29], [-4.2, 6.89, 41.21], [-3.95, 9.34, 39.8], [-3.34, 6.05, 39.8], [-1.83, 7.22, 39.8], [-4.21, 6.89, 38.4], [-2.18, 4.86, 38.31], [-1.92, 7.32, 36.91], [-1.31, 4.02, 36.91], [-3.86, 9.24, 36.91], [-2.18, 4.86, 35.5], [-4.2, 6.89, 35.42], [-3.95, 9.34, 34.01], [-3.34, 6.05, 34.01], [-1.83, 7.22, 34.01], [-4.21, 6.91, 32.65], [-2.21, 4.9, 32.5], [-1.93, 7.33, 31.16], [-1.34, 4.03, 31.08], [-3.88, 9.27, 31.14], [-2.16, 4.87, 29.67], [-4.25, 6.95, 29.74], [-3.97, 9.37, 28.09], [-3.45, 6.15, 28.32], [-1.8, 7.19, 28.25], [-4.29, 6.99, 27.06]], "relaxed_positions_A": [[-6.81, 3.99, 6.99], [-3.99, 6.81, 6.99], [-5.4, 8.09, 8.29], [-2.7, 5.4, 8.29], [-2.7, 8.1, 8.28], [-3.99, 9.38, 9.57], [-1.42, 6.81, 9.57], [-4.11, 6.69, 12.11], [-6.69, 4.11, 12.11], [-2.7, 5.4, 13.4], [-5.4, 8.1, 13.4], [-5.4, 5.4, 13.4], [-1.29, 6.69, 14.68], [-4.11, 9.51, 14.68], [-6.81, 3.99, 17.16], [-3.99, 6.81, 17.16], [-5.4, 8.1, 18.45], [-2.7, 5.4, 18.45], [-2.7, 8.1, 18.45], [-3.99, 9.38, 19.74], [-1.41, 6.81, 19.74], [-4.09, 6.64, 22.31], [-6.64, 4.09, 22.31], [-2.68, 5.38, 23.64], [-5.41, 8.09, 23.49], [-5.39, 5.39, 23.62], [-1.23, 6.63, 24.93], [-4.11, 9.51, 24.77], [-6.81, 9.38, 6.99], [1.41, 1.41, 6.99], [0.0, 2.69, 8.29], [-8.1, 5.4, 8.29], [2.7, 2.7, 8.28], [1.41, 3.98, 9.57], [-6.81, 6.81, 9.57], [1.29, 1.29, 12.11], [4.11, 4.11, 12.11], [-8.1, 5.4, 13.4], [0.0, 2.7, 13.4], [0.0, 0.0, 13.4], [-6.69, 6.69, 14.68], [1.29, 4.11, 14.68], [3.99, 3.99, 17.16], [1.41, 1.41, 17.16], [0.0, 2.7, 18.45], [-8.1, 5.4, 18.45], [2.7, 2.7, 18.45], [1.41, 3.99, 19.74], [-6.81, 6.81, 19.74], [-9.49, 6.67, 22.16], [-6.67, 9.49, 22.16], [-8.09, 5.41, 23.49], [0.02, 2.69, 23.43], [-0.0, 0.0, 23.45], [-6.75, 6.75, 24.78], [1.35, 4.05, 24.72], [-1.41, 3.99, 6.99], [1.41, 6.81, 6.99], [0.0, 8.09, 8.29], [2.7, 5.4, 8.29], [-2.7, 2.7, 8.28], [-3.99, 3.98, 9.57], [-1.42, 1.41, 9.57], [1.29, 6.69, 12.11], [-1.29, 4.11, 12.11], [2.7, 5.4, 13.4], [-5.4, 2.7, 13.4], [0.0, 5.4, 13.4], [-1.29, 1.29, 14.68], [-4.11, 4.11, 14.68], [-1.41, 3.99, 17.16], [1.41, 6.81, 17.16], [-5.4, 2.7, 18.45], [2.7, 5.4, 18.45], [-2.7, 2.7, 18.45], [-3.99, 3.99, 19.74], [-1.41, 1.41, 19.74], [1.26, 6.72, 22.24], [-1.32, 4.14, 22.24], [2.71, 5.38, 23.43], [-5.37, 2.69, 23.63], [0.02, 5.38, 23.53], [-1.29, 1.29, 24.71], [-4.11, 4.11, 24.93], [-0.26, 2.95, 46.76], [0.08, 5.31, 45.67], [0.6, 2.09, 45.52], [2.28, 3.11, 45.64], [-0.2, 2.88, 44.1], [-8.92, 6.21, 44.12], [2.12, 3.27, 42.65], [-8.08, 5.38, 42.7], [0.17, 5.21, 42.69], [-8.94, 6.23, 41.28], [-0.17, 2.86, 41.2], [0.08, 5.31, 39.79], [0.69, 2.02, 39.79], [2.2, 3.19, 39.79], [-0.17, 2.86, 38.39], [-8.94, 6.23, 38.3], [2.11, 3.29, 36.9], [-8.08, 5.39, 36.9], [0.18, 5.21, 36.9], [-8.94, 6.23, 35.49], [-0.17, 2.86, 35.41], [0.08, 5.31, 34.0], [0.69, 2.02, 34.0], [2.2, 3.19, 34.0], [-0.18, 2.88, 32.62], [-8.96, 6.26, 32.5], [2.11, 3.28, 31.14], [-8.09, 5.39, 31.1], [0.17, 5.22, 31.11], [-8.93, 6.23, 29.67], [-0.19, 2.89, 29.7], [0.07, 5.32, 28.09], [0.6, 2.1, 28.28], [2.27, 3.12, 28.14], [-0.28, 2.96, 27.05], [-7.01, 4.3, 46.76], [-6.67, 6.66, 45.67], [-6.15, 3.44, 45.52], [-4.47, 4.46, 45.64], [-6.94, 4.23, 44.1], [0.52, 7.56, 44.12], [-4.63, 4.62, 42.65], [1.36, 6.72, 42.7], [-6.57, 6.56, 42.69], [0.5, 7.58, 41.28], [-6.92, 4.2, 41.2], [-6.66, 6.66, 39.79], [-6.05, 3.37, 39.79], [-4.55, 4.54, 39.79], [-6.92, 4.2, 38.39], [0.5, 7.58, 38.3], [-4.64, 4.64, 36.9], [1.37, 6.74, 36.9], [-6.57, 6.56, 36.9], [0.5, 7.58, 35.49], [-6.92, 4.2, 35.41], [-6.66, 6.66, 34.0], [-6.05, 3.37, 34.0], [-4.55, 4.54, 34.0], [-6.93, 4.23, 32.62], [0.49, 7.61, 32.49], [-4.63, 4.63, 31.14], [1.36, 6.73, 31.09], [-6.58, 6.57, 31.11], [0.52, 7.56, 29.67], [-6.95, 4.25, 29.71], [-6.66, 6.65, 28.15], [-6.15, 3.44, 28.29], [-4.48, 4.48, 28.21], [-7.0, 4.28, 27.04], [2.44, 5.65, 46.76], [-2.62, 2.61, 45.67], [3.3, 4.79, 45.52], [-0.42, 0.41, 45.64], [2.5, 5.58, 44.1], [-6.22, 8.91, 44.12], [-0.58, 0.57, 42.65], [-5.38, 8.07, 42.7], [-2.53, 2.51, 42.69], [-6.25, 8.93, 41.28], [2.53, 5.55, 41.2], [-2.62, 2.61, 39.79], [3.39, 4.71, 39.79], [-0.5, 0.49, 39.79], [2.52, 5.55, 38.39], [-6.24, 8.93, 38.3], [-0.59, 0.59, 36.9], [-5.38, 8.09, 36.9], [-2.52, 2.52, 36.9], [-6.25, 8.93, 35.49], [2.53, 5.55, 35.41], [-2.62, 2.61, 34.0], [3.39, 4.71, 34.0], [-0.5, 0.49, 34.0], [2.52, 5.58, 32.62], [-6.26, 8.96, 32.5], [-0.58, 0.58, 31.14], [-5.39, 8.08, 31.1], [-2.53, 2.52, 31.1], [-6.23, 8.92, 29.67], [2.5, 5.58, 29.7], [-2.63, 2.63, 28.14], [3.3, 4.79, 28.28], [-0.43, 0.43, 28.17], [2.44, 5.68, 27.05], [-4.31, 7.0, 46.76], [-3.97, 9.36, 45.67], [-3.45, 6.14, 45.52], [-1.77, 7.16, 45.64], [-4.24, 6.93, 44.1], [-2.17, 4.86, 44.12], [-1.93, 7.32, 42.65], [-1.34, 4.03, 42.7], [-3.87, 9.26, 42.69], [-2.2, 4.88, 41.28], [-4.22, 6.9, 41.2], [-3.96, 9.36, 39.79], [-3.35, 6.06, 39.79], [-1.85, 7.24, 39.79], [-4.22, 6.9, 38.39], [-2.2, 4.88, 38.3], [-1.94, 7.34, 36.9], [-1.33, 4.04, 36.9], [-3.87, 9.26, 36.9], [-2.2, 4.88, 35.49], [-4.22, 6.9, 35.41], [-3.96, 9.36, 34.0], [-3.35, 6.06, 34.0], [-1.85, 7.24, 34.0], [-4.23, 6.93, 32.62], [-2.21, 4.91, 32.49], [-1.93, 7.33, 31.14], [-1.34, 4.04, 31.09], [-3.88, 9.28, 31.11], [-2.17, 4.87, 29.67], [-4.25, 6.95, 29.71], [-3.96, 9.36, 28.15], [-3.45, 6.14, 28.29], [-1.79, 7.18, 28.22], [-4.29, 6.99, 27.04]], "largest_force_eV_per_A": 0.06}, "notes_on_the_results": {"warnings": ["In the slab of BaTiO₃, the elements' potentials have shifted from the bulk's by amounts that differ by 0.45 eV, and their mean places its edges.", "BaTiO₃'s bare levels, and so the dipole, are those of its partly filled plane, and may be far from a real surface's. So may the line-up, where the crystals hardly bond."]}, "run_times": ["structure search with the learned potential PET-MAD and D3 (224 atoms): 524 s on 16 vCPUs (AMD EPYC).", "r²SCAN+rVV10 potentials and edges of a bulk crystal in our DFT code, 2 runs (5 to 7 atoms): 9 to 17 s each on 16 vCPUs (AMD EPYC, Intel Xeon).", "HSE06 band edges of a bulk crystal in our DFT code, 2 runs (5 to 7 atoms): 12 to 19 s each on 16 vCPUs (AMD EPYC, Intel Xeon).", "r²SCAN+rVV10 relaxation of a slab in our DFT code, 3 runs (84 to 224 atoms): 58 to 1,804 s each on 16 vCPUs (AMD EPYC, Intel Xeon).", "r²SCAN+rVV10 single point of a slab in our DFT code, 3 runs (84 to 224 atoms): 47 to 533 s each on 16 vCPUs (AMD EPYC, Intel Xeon)."]}